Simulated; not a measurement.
{"material": "I4/mmm Ba₄As₂O(001) on P6₃mc AlN(11-20)", "family": "junctions of semiconductors and insulators", "design": {"substrate": "AlN", "film": "Ba4As2O", "fit": 1}, "method": "One abrupt interface between two stoichiometric slabs in vacuum, at 0 K, with the film strained to the substrate. Indices are on the axes of each space group's standard setting. Each crystal was relaxed beforehand in r²SCAN+rVV10 in VASP. The learned potential PET-MAD ranked its faces and endings, and with D3 chose the arrangement, and but for magnetic metals and some other magnets set the film's thinning and inner displacements and each slab's far face, which DFT holds as they are. r²SCAN+rVV10 in our DFT code (PAW, 480 eV, dipole correction) relaxed up to 6 Å on each side of the interface, and the same atoms of each slab alone, for up to three pairs of endings. The values are those of the pair with the highest work of separation less the cost of its two cuts, which is the potential's less what the bare slabs gain in DFT. Band edges are those of the unstrained bulk crystals in HSE06, plus any spin–orbit shift from r²SCAN in VASP, lined up by the atoms' potentials in each slab's middle, and followed to the interface along any field there.", "check_against_measurements": {"summary": "The valence offsets were compared with published measurements on 103 pairs, whatever face was measured, and the conduction offsets on 40, many of them derived from measured gaps. They were 0.91 and 0.93 eV off (root mean square). Half of the valence offsets were within 0.38 eV, but 19 missed by over 1 eV, and the worst by 3.9 eV. Sorted afterwards, those with a face that is said to be made neutral by a partly filled plane, or with a warning of a field, did no better than predicting no change, and those with a gap of over 6 eV were about 1.2 eV off. The work and the dipole are unchecked. About a fifth of the library was added after this comparison: most of its magnets, ordered alloys and semimetals, every crystal of over 24 atoms, and those with Pr, Nd or a noble gas.", "properties": {"valence offset": {"bar": "missed, with a mean error in a change of 0.92 eV, against a bar of 0.35 and 1.76 for predicting no change", "least_change_taken_as_resolved": "0.95 eV"}, "conduction offset": {"bar": "missed, with a mean error in a change of 0.70 eV, against a bar of 0.35 and 1.42 for predicting no change", "least_change_taken_as_resolved": "0.95 eV"}}}, "known_limit": "Our DFT code often warns that a k-mesh, which is shifted off Γ, lacks the crystal's symmetry. For 107 bulk crystals with that warning, the HSE06 gaps were within 0.1 eV of VASP's. Its effect on the slabs is untested.", "warnings": ["Nothing tests how far the two crystals would react in time, or whether this interface could be grown. Other faces, endings or oxygen contents can give very different values."], "substrate": {"formula": "AlN", "space_group": "P6_3mc", "lattice_lengths_A": [3.102, 3.102, 4.972], "face": "(11-20)", "cells_in_the_ending": 1, "outer_planes_before_relaxing": "Al₂N₂, Al₂N₂ at 1.6 Å", "on_the_relaxed_bare_face": "each element's outermost atom lies at a depth of 0.0 Å for N and 0.2 Å for Al", "hse06_gap_eV": 5.64, "r2scan_rvv10_gap_without_spin_orbit_coupling_eV": 4.88, "spin_orbit_coupling_included": false, "bare_ionisation_energy_eV": 6.84, "bare_electron_affinity_eV": 1.2}, "film": {"formula": "Ba4As2O", "space_group": "I4/mmm", "lattice_lengths_A": [5.136, 5.136, 17.242], "face": "(001)", "cells_in_the_ending": 1, "outer_planes_before_relaxing": "Ba, As at 0.7 Å", "on_the_relaxed_bare_face": "each element's outermost atom lies at a depth of 0.0 Å for Ba, 0.7 Å for As and 2.5 Å for O", "note": "The lattice lengths are the unstrained crystal's, and the bare levels the strained film's.", "hse06_gap_eV": 1.13, "r2scan_rvv10_gap_without_spin_orbit_coupling_eV": 0.94, "spin_orbit_coupling_included": true, "bare_ionisation_energy_eV": 3.38, "bare_electron_affinity_eV": 2.25}, "fit": "1 cell of Ba₄As₂O(001) on 1 of AlN(11-20), with [100] along [0001], in 26.7 Å² and 69 atoms; the film is strained by +4.6% and −3.2% in the plane and −0.2% along its normal", "values": {"valence_offset_eV": 2.82, "conduction_offset_eV": -1.69, "work_of_separation_J_per_m2": 1.03, "shortest_distance_across_A": 2.61, "interface_dipole_eV": -0.64, "alignment": "straddling (type I), with the lower conduction edge in Ba₄As₂O and the higher valence edge in Ba₄As₂O"}, "standard_errors": {}, "definitions": {"valence_offset_eV": "The film's valence edge less the substrate's.", "conduction_offset_eV": "The film's conduction edge less the substrate's.", "work_of_separation_J_per_m2": "The energy to part the interface into two relaxed slabs, with the film still strained.", "shortest_distance_across_A": "The shortest distance between an atom of the substrate and one of the film.", "interface_dipole_eV": "How far joining raises the film's levels against the substrate's, from where a common vacuum level puts them."}, "search": ["the learned potential PET-MAD, with D3's dispersion, relaxed 32 placings, and has a work of separation of 1.10 J/m² for this one", "AlN ends, before relaxing and in one cell of its face, in Al₂N₂, Al₂N₂ at 1.6 Å", "Ba₄As₂O ends, before relaxing and in one cell of its face, in Ba, As at 0.7 Å"], "other_endings": [], "bonding": "shortest distance across 2.61 Å (As–Al, the film's atom first); contacts within 1.17 times their covalent radii and 0.7 Å of both atoms' shortest: As–Al 3.7 per nm² at 2.61 Å, Ba–N 7.5 per nm² at 2.75–3.26 Å, Ba–Al 3.7 per nm² at 3.12 Å", "structure": {"cell_A": [[4.972, 0.0, 0.0], [0.0, 5.372, 0.0], [0.0, 0.0, 56.0]], "symbols": "Al Al N N Al Al N N Al Al N N Al Al N N Al Al N N Al Al N N Al Al N N Al Al N N Al Al N N Al Al N N Al Al N N Al Al N N Ba As Ba Ba O As Ba Ba As Ba Ba O As Ba Ba As Ba Ba O As Ba", "substrate_atoms": 48, "positions_from_the_learned_potential_A": [[4.87, 0.73, 6.96], [2.38, 4.64, 6.96], [3.11, 0.9, 6.79], [0.62, 4.48, 6.79], [0.0, 3.57, 8.27], [2.49, 1.8, 8.27], [3.08, 3.58, 8.31], [0.59, 1.79, 8.31], [4.96, 0.89, 9.89], [2.48, 4.48, 9.89], [3.06, 0.91, 9.87], [0.58, 4.47, 9.87], [4.96, 3.58, 11.42], [2.48, 1.79, 11.42], [3.07, 3.58, 11.42], [0.58, 1.79, 11.42], [4.96, 0.9, 12.97], [2.48, 4.48, 12.97], [3.07, 0.9, 12.97], [0.58, 4.48, 12.97], [4.96, 3.58, 14.52], [2.48, 1.79, 14.52], [3.07, 3.58, 14.52], [0.58, 1.79, 14.52], [4.96, 0.9, 16.07], [2.48, 4.48, 16.07], [3.07, 0.9, 16.07], [0.58, 4.48, 16.07], [4.96, 3.58, 17.62], [2.48, 1.79, 17.62], [3.07, 3.58, 17.62], [0.58, 1.79, 17.62], [4.96, 0.89, 19.15], [2.48, 4.48, 19.16], [3.06, 0.9, 19.2], [0.59, 4.48, 19.16], [4.96, 3.56, 20.64], [2.48, 1.79, 20.76], [3.07, 3.59, 20.73], [0.57, 1.77, 20.73], [4.95, 0.82, 22.25], [2.48, 4.49, 22.31], [3.06, 0.92, 22.36], [0.59, 4.42, 22.24], [4.77, 3.22, 23.37], [2.41, 1.9, 23.97], [3.09, 3.61, 23.81], [0.59, 1.68, 23.79], [0.19, 4.56, 49.21], [2.67, 1.86, 48.49], [0.18, 1.87, 46.32], [2.67, 4.55, 46.15], [0.19, 4.55, 46.67], [2.68, 1.86, 43.75], [0.19, 4.55, 43.07], [2.68, 1.86, 40.5], [0.19, 4.55, 39.82], [2.68, 4.55, 37.48], [0.19, 1.86, 37.48], [2.68, 1.86, 37.48], [0.19, 4.55, 35.15], [2.68, 1.86, 34.47], [0.19, 4.55, 31.89], [2.68, 1.86, 31.22], [0.19, 1.81, 29.04], [2.67, 4.34, 28.69], [0.19, 4.59, 29.2], [2.69, 1.66, 26.58], [0.14, 5.22, 25.68]], "relaxed_positions_A": [[4.87, 0.73, 6.96], [2.38, 4.64, 6.96], [3.11, 0.9, 6.79], [0.62, 4.48, 6.79], [0.0, 3.57, 8.27], [2.49, 1.8, 8.27], [3.08, 3.58, 8.31], [0.59, 1.79, 8.31], [4.96, 0.89, 9.89], [2.48, 4.48, 9.89], [3.06, 0.91, 9.87], [0.58, 4.47, 9.87], [4.96, 3.58, 11.42], [2.48, 1.79, 11.42], [3.07, 3.58, 11.42], [0.58, 1.79, 11.42], [4.96, 0.9, 12.97], [2.48, 4.48, 12.97], [3.07, 0.9, 12.97], [0.58, 4.48, 12.97], [4.96, 3.58, 14.52], [2.48, 1.79, 14.52], [3.07, 3.58, 14.52], [0.58, 1.79, 14.52], [4.96, 0.9, 16.07], [2.48, 4.48, 16.07], [3.07, 0.9, 16.07], [0.58, 4.48, 16.07], [4.96, 3.58, 17.62], [2.48, 1.79, 17.62], [3.07, 3.58, 17.62], [0.58, 1.79, 17.62], [4.96, 0.89, 19.17], [2.48, 4.48, 19.18], [3.06, 0.9, 19.19], [0.59, 4.48, 19.15], [4.96, 3.56, 20.66], [2.48, 1.79, 20.78], [3.07, 3.59, 20.73], [0.57, 1.77, 20.73], [4.96, 0.82, 22.28], [2.49, 4.5, 22.33], [3.07, 0.92, 22.36], [0.6, 4.42, 22.24], [4.8, 3.24, 23.41], [2.43, 1.9, 24.01], [3.11, 3.62, 23.81], [0.6, 1.69, 23.8], [0.2, 4.59, 49.24], [2.68, 1.89, 48.52], [0.19, 1.9, 46.35], [2.68, 4.58, 46.18], [0.2, 4.58, 46.7], [2.68, 1.89, 43.78], [0.2, 4.58, 43.1], [2.68, 1.89, 40.53], [0.2, 4.58, 39.85], [2.68, 4.58, 37.51], [0.2, 1.89, 37.51], [2.68, 1.89, 37.51], [0.2, 4.58, 35.18], [2.68, 1.89, 34.5], [0.2, 4.58, 31.92], [2.68, 1.89, 31.25], [0.2, 1.85, 29.09], [2.68, 4.38, 28.76], [0.2, 4.65, 29.14], [2.71, 1.69, 26.6], [0.16, 5.22, 25.8]], "largest_force_eV_per_A": 0.035}, "run_times": ["structure search with the learned potential PET-MAD and D3 (69 atoms): 133 s on 16 vCPUs (AMD EPYC).", "r²SCAN+rVV10 potentials and edges of a bulk crystal in our DFT code, 2 runs (4 to 7 atoms): 4 to 6 s each on 16 vCPUs (AMD EPYC).", "HSE06 band edges of a bulk crystal in our DFT code, 2 runs (4 to 7 atoms): 8 to 10 s each on 16 vCPUs (AMD EPYC, Intel Xeon).", "r²SCAN+rVV10 relaxation of a slab in our DFT code, 3 runs (21 to 69 atoms): 25 to 139 s each on 16 vCPUs (AMD EPYC).", "r²SCAN+rVV10 single point of a slab in our DFT code, 3 runs (21 to 69 atoms): 18 to 55 s each on 16 vCPUs (AMD EPYC, Intel Xeon)."]}